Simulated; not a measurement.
{"formula": "Fr2CoSe2", "space_group": "Ibam", "property": "effective masses", "method": {"name": "r²SCAN+rVV10 without spin–orbit coupling or phonons, as the bare bands' conductivity masses, averaged over each edge's carriers at 300 K", "program": "The DFT code and BoltzTraP2 26.3.1"}, "notes": ["A carrier's mass is the harmonic mean over directions.", "The distance to the next band is the least at one k-point, among the states within 0.1 eV of the edge.", "The moments are held in their order, which a real crystal may have lost at 300 K. Another order, even of nearly the same energy, can halve or double a heavy mass.", "The remaining notes are on the crystal's structure and ground state.", "Nearly all the compounds of Fr from which the hull is built are copies of like elements' compounds, so a missing competing phase is likelier than usual.", "Without a U, the gap in r²SCAN+rVV10 of a compound with moments on an open d shell can be several times too narrow.", "r²SCAN+rVV10 can choose the wrong magnetic order, or give one to a crystal that really has none."], "caution": "Some of these results are doubtful; see the notes after them.", "values": {"electron_mass_mₑ": 5.5, "electron_masses_by_direction_mₑ": {"along c": 2.2, "along a": 19, "along b": 23}, "electron_density_of_states_mass_mₑ": 7.0, "effective_density_of_conduction_states_at_300_K_per_cm3": 4.6e+20, "distance_to_the_next_conduction_band_of_its_spin_eV": 0.0, "hole_mass_mₑ": 4.1, "hole_masses_by_direction_mₑ": {"along c": 3.0, "along b": 3.5, "along a": 8.2}, "hole_density_of_states_mass_mₑ": 6.8, "effective_density_of_valence_states_at_300_K_per_cm3": 4.5e+20, "distance_to_the_next_valence_band_of_its_spin_eV": 0.0}, "structure": {"cell": {"a": 7.489, "b": 14.501, "c": 6.584}, "sites": [["Fr", "8j", 0.1658, 0.3497, 0], ["Co", "4a", 0, 0, 0.25], ["Se", "8j", 0.1673, 0.0911, 0]], "relaxed_in": "r²SCAN+rVV10", "starting_structure": "a guess, made by putting other elements into another crystal's structure, with its cell estimated from like compounds, by learned potentials and a fit to DFT's volumes"}, "ground_state": {"method": "r²SCAN+rVV10", "program": "dft", "energy_above_hull_meV_per_atom": 0, "magnetic_order": "antiferromagnetic"}, "notes_on_the_results": {"notes": ["The gap of these bands, 1.50 eV, is well under HSE06's, 2.79, but HSE06 can overstate the gaps of such compounds, so either may be the nearer.", "The magnetic cell is twice as large as the crystal's primitive cell. That folds the bands, so the next band can be the same one, brought from another wavevector."], "on_the_method": {"known_error": "We have no test on magnets or on bands as narrow as its electrons' and holes', whose masses depend strongly on the functional, and whose real carriers often hop as small polarons."}}, "run_times": {"this_property": ["r²SCAN+rVV10 single point with band energies, 6 runs (20 atoms, 60 k-points, spin-polarised): from 2.4 min (bands at 1 k-point) to 10 min (bands at 320 k-points) on 16 vCPUs, summing to 41 min.", "BoltzTraP2, band interpolation and Boltzmann transport (20 atoms, 30 bands, 376 irreducible k-points): 6 s on 4 vCPUs (AMD EPYC).", "Together these used 11 vCPU-hours."]}}